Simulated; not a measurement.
{"formula": "EuAt2·2H2O", "space_group": "C2/c", "property": "orbital make-up of the electronic states", "method": {"name": "r²SCAN, with Löwdin's projections of the states", "program": "our DFT code", "known_error": "In our tests on 61 crystals, our DFT code and VASP agreed within 0.05 eV on a centre and 1 point on a share nine times in ten, but another choice of orbitals often changes a share by 10 to 60% of itself, and typically moves a centre by 0.1 eV, or by 0.3 for an early metal's d and 0.7 for a metal's p."}, "notes": ["Our DFT code projects the states on free atoms' orbitals, made orthogonal by Löwdin's method, and our own script averages over energy, so counts and shares are approximate.", "A shell's centre is the mean energy of the middle 80% of its filled states, over all its element's atoms, and its marks are the means around their 10% and 90% points. Its count includes its share of the bonds, so a formally empty shell has one too.", "Energies are from the valence-band top, and states are counted down to −12 eV. A shell may have gaps between its marks, so its centre is a mean and needn't be a level. Weight in a distant band can pull a mark far out, and the centre too.", "The shares of the highest filled and the lowest empty state are means over any states that are degenerate with them. Those within 0.3 eV can differ, since a flatter band nearby can outweigh that state.", "The d shell of Eu is wide enough to take in part of the neighbours' states, so its weight in the filled states can be too high.", "These states are calculated without spin–orbit coupling, which would split At 6p and Eu 4f, and could mix or swap the make-up of the band edges.", "The remaining notes are on the crystal's structure and ground state.", "Nearly all the compounds of At from which the hull is built are copies of like elements' compounds, so a missing competing phase is likelier than usual.", "r²SCAN can make the volume of a compound of divalent Eu 5% too small. Spin–orbit coupling, left out unless a result names it, is strong in At. In our r²SCAN tests it raised four astatides' formation energies by 0.2 eV per At atom, lowered KAtF₄'s by as much, and narrowed the astatides' gaps by up to 0.9 eV.", "r²SCAN puts europium's filled 4f states too high, so the real gap may be much wider than r²SCAN's.", "The ground state's two gaps alone don't show whether spin–orbit coupling has inverted the bands.", "With spin–orbit coupling a gap in r²SCAN is usually too narrow, unless the bands are inverted, so it needn't be nearer the real one than the gap without.", "r²SCAN can choose the wrong magnetic order, or give one to a crystal that really has none."], "caution": "Some of these results are doubtful; see the notes after them.", "structure": {"cell": {"a": 10.907, "b": 7.573, "c": 8.397, "beta": 108.57}, "sites": [["Eu", "4e", 0, 0.0919, 0.25], ["O", "8f", 0.0112, 0.1964, 0.9468], ["H", "8f", 0.0622, 0.273, 0.6091], ["H", "8f", 0.0865, 0.2713, 0.957], ["At", "8f", 0.2039, 0.4709, 0.3336]], "relaxed_in": "r²SCAN", "starting_structure": "a guess, made by putting other elements into another crystal's structure, with its cell estimated from like compounds, by learned potentials and a fit to DFT's volumes"}, "values": {"filled_shells": {"Eu 5d": {"electrons_per_atom": 0.8, "centre_eV": -4.44, "lower_mark_eV": -8.5, "upper_mark_eV": -2.5}, "Eu 4f": {"electrons_per_atom": 7.0, "centre_eV": -0.07, "lower_mark_eV": -0.1, "upper_mark_eV": 0.0}, "O 2p": {"electrons_per_atom": 4.9, "centre_eV": -8.24, "lower_mark_eV": -11.3, "upper_mark_eV": -5.9}, "H 1s": {"electrons_per_atom": 0.4, "centre_eV": -10.58, "lower_mark_eV": -11.4, "upper_mark_eV": -5.8}, "At 6p": {"electrons_per_atom": 5.4, "centre_eV": -3.13, "lower_mark_eV": -4.1, "upper_mark_eV": -2.2}}, "shares_within_0.3_eV_of_the_valence_band_top_percent": {"Eu 4f": 99}, "shares_within_0.3_eV_of_the_conduction_band_bottom_percent": {"H 1s": 17, "Eu 5d": 4, "At 6p": 4, "O 2p": 2, "the rest": 74}, "shares_of_the_highest_filled_state_percent": {"Eu 4f": 98, "At 6p": 1, "O 2p": 1}, "shares_of_the_lowest_empty_state_percent": {"H 1s": 17, "Eu 5d": 3, "O 2p": 1, "the rest": 78}, "other_spins_edge_below_the_valence_band_top_eV": 1.59, "other_spins_edge_above_the_conduction_band_bottom_eV": 0.26, "top_and_bottom_have_opposite_spins": false}, "ground_state": {"method": "r²SCAN", "program": "our DFT code", "energy_above_hull_meV_per_atom": 3, "magnetic_order": "ferromagnetic", "kind_of_order_is_decided_in_this_method": false}, "notes_on_the_results": {"notes": ["What a shell has below the lowest energy that is counted, as in the 2s bands of N, O and F, is left out, so its count can be short. That limit may run through a band here, so the marks and centres of O 2p and H 1s may depend on it.", "At the conduction-band bottom the band is so light that few k-points lie near it, so the shares within 0.3 eV of it may be off by 10 points.", "The rest of the states lies in shells that aren't named, such as most elements' outer s, or in no orbital, as between the atoms. At the conduction-band bottom it is so large that the named shells are a poor description. Most metals' empty p shells aren't projected on, so their neighbours' counts and shares take in part of that weight.", "The remaining notes are on the crystal's structure and ground state.", "The magnetic order is undecided, since the lowest states are too close to rank with confidence.", "The gap depends on the order: in r²SCAN and on the same k-points, another state, with opposed spins and no net moment, has a gap that is 0.14 eV wider."]}, "run_times": {"this_property": ["Our DFT code, r²SCAN single point with density of states (18 atoms, 4×4×4 k-mesh, 567-point k-mesh for the density of states, spin-polarised): 51 s on 16 vCPUs (AMD EPYC)."]}}